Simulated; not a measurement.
{"material": "Im-3m Mo(111) on Fm-3m Li₂Te(111)", "family": "metals on semiconductors and insulators", "design": {"substrate": "Li2Te", "film": "Mo", "fit": 1}, "method": "One abrupt interface between two stoichiometric slabs in vacuum, at 0 K, with the film strained to the substrate. Indices are on the axes of each space group's standard setting. Each crystal was relaxed beforehand in r²SCAN+rVV10 in VASP. The learned potential PET-MAD ranked its faces and endings, and with D3 chose the arrangement, and but for magnetic metals and some other magnets set the film's thinning and inner displacements and each slab's far face, which DFT holds as they are. r²SCAN+rVV10 in our DFT code (PAW, 480 eV, dipole correction) relaxed up to 6 Å on each side of the interface, and the same atoms of each slab alone, for up to three pairs of endings. The values are those of the pair with the highest work of separation less the cost of its two cuts, which is the potential's less what the bare slabs gain in DFT. Band edges are those of the unstrained bulk crystals in HSE06, plus any spin–orbit shift from r²SCAN in VASP, lined up by the atoms' potentials in each slab's middle, and followed to the interface along any field there.", "check_against_measurements": {"summary": "The barriers were compared with published measurements on 249 pairs, whatever face was measured and with a pair's two barriers related by its measured gap, and were 0.45 eV off for electrons and 0.53 for holes (root mean square), with the largest misses on wide gaps. Their differences between two substrates under one metal beat predicting none, though for electrons only narrowly without the gaps of over 5 eV, but those between two metals on one substrate didn't: they were 0.44 eV off against 0.38, though 70% of those measured at 0.2 eV or more had the right sign. The works were compared with those of 62 pairs, mostly from liquid drops on ceramics or glass and then raised by 28% (the median by which the solid metals' calculated surface energies exceed their liquids' measured surface tensions), and were 0.76 J/m² too high on average, most of all on nitrides, SiC and diamond, and their differences were worse than predicting none (1.04 against 0.54 J/m²). The dipole is unchecked. Where two metals' barriers were calculated to differ by 0.65 eV or more, the measured difference was typically a third of that, so a ranking of metals is the calculation's, and may not hold in real contacts. The 25 electron barriers that were calculated at 0.6 eV or less, with 1.5 eV or more for holes, were 0.5 eV too low on average. About a fifth of the library was added after this comparison: most of its magnets, ordered alloys and semimetals, every crystal of over 24 atoms, and those with Pr, Nd or a noble gas. Eleven electron barriers with those metals, seven of them Cr's, were then 0.77 eV off, or 0.43 without Cr on BN, which was 2.2 eV too low. Three more were stopped unfinished.", "properties": {"electron barrier": {"bar": "missed, with an error in a change of substrate of 0.63 eV, against a bar of 0.40 and 1.31 for predicting no change", "least_change_taken_as_resolved": "0.65 eV"}, "hole barrier": {"bar": "missed, with an error in a change of substrate of 0.80 eV, against a bar of 0.40 and 1.71 for predicting no change", "least_change_taken_as_resolved": "0.8 eV"}}, "failed": {"a barrier's change between two metals on one substrate": "an error of 0.44 eV, against a bar of 0.40 and 0.38 for predicting no change", "work of separation": "an error in a change of 1.04 J/m², against a bar of 0.45 and 0.54 for predicting no change"}}, "known_limit": "Against measurements of liquid metals on crystals with a gap, this method's works of separation did worse than predicting no change. They are those of ideal, clean faces, and can be many times the measured ones, above all on diamond, SiC and nitrides. Our DFT code often warns that a k-mesh, which is shifted off Γ, lacks the crystal's symmetry. For 107 bulk crystals with that warning, the HSE06 gaps were within 0.1 eV of VASP's. Its effect on the slabs is untested.", "warnings": ["Nothing tests how far the two crystals would react in time, or whether this interface could be grown. Other faces, endings or oxygen contents can give very different values."], "caution": "Some of these results are doubtful; see the notes after them.", "substrate": {"formula": "Li2Te", "space_group": "Fm-3m", "lattice_lengths_A": [6.484, 6.484, 6.484], "face": "(111)", "cells_in_the_ending": 1, "outer_planes_before_relaxing": "Li, Te at 0.9 Å, Li at 1.9 Å", "on_the_relaxed_bare_face": "each element's outermost atom lies at a depth of 0.0 Å for Li and 0.7 Å for Te", "hse06_gap_eV": 2.92, "r2scan_rvv10_gap_without_spin_orbit_coupling_eV": 2.86, "spin_orbit_coupling_included": true, "bare_ionisation_energy_eV": 4.58, "bare_electron_affinity_eV": 1.66}, "film": {"formula": "Mo", "space_group": "Im-3m", "lattice_lengths_A": [3.149, 3.149, 3.149], "face": "(111)", "cells_in_the_ending": 1, "outer_planes_before_relaxing": "Mo, Mo at 0.9 Å, Mo at 1.8 Å, Mo at 2.7 Å", "note": "The lattice lengths are the unstrained crystal's, and the bare levels the strained film's.", "bare_work_function_eV": 4.0}, "fit": "1 cell of Mo(111) on 1 of Li₂Te(111), with [01-1] along [10-1], in 18.2 Å² and 28 atoms; the film is strained by +3.0% and +3.0% in the plane and −1.9% along its normal", "values": {"electron_barrier_eV": 0.05, "hole_barrier_eV": 2.87, "work_of_separation_J_per_m2": 1.33, "shortest_distance_across_A": 2.7, "interface_dipole_eV": 2.29}, "standard_errors": {"electron_barrier_eV": 0.2, "hole_barrier_eV": 0.2, "interface_dipole_eV": 0.2}, "definitions": {"electron_barrier_eV": "The substrate's conduction edge less the Fermi level.", "hole_barrier_eV": "The Fermi level less the substrate's valence edge.", "work_of_separation_J_per_m2": "The energy to part the interface into two relaxed slabs, with the film still strained.", "shortest_distance_across_A": "The shortest distance between an atom of the substrate and one of the film.", "interface_dipole_eV": "How far joining raises the film's levels against the substrate's, from where a common vacuum level puts them.", "standard_errors": "Rough allowances for tied endings, a field in a slab, charge in r²SCAN's bands or a semimetal's gap on the k-mesh. They aren't statistical, and leave out the method's own error."}, "search": ["the learned potential PET-MAD, with D3's dispersion, relaxed 32 placings, and has a work of separation of 1.73 J/m² for this one", "Li₂Te ends, before relaxing and in one cell of its face, in Li, Te at 0.9 Å, Li at 1.9 Å"], "other_endings": [], "bonding": "shortest distance across 2.70 Å (Mo–Li, the film's atom first); contacts within 1.17 times their covalent radii and 0.7 Å of both atoms' shortest: Mo–Li 43.9 per nm² at 2.70–3.27 Å, Mo–Te 22.0 per nm² at 2.85–3.33 Å", "structure": {"cell_A": [[4.585, 0.0, 0.0], [-2.292, 3.971, 0.0], [0.0, 0.0, 43.2]], "symbols": "Li Te Li Li Te Li Li Te Li Li Te Li Li Te Li Mo Mo Mo Mo Mo Mo Mo Mo Mo Mo Mo Mo Mo", "substrate_atoms": 15, "positions_from_the_learned_potential_A": [[2.3, 1.33, 7.6], [0.0, 2.65, 8.26], [0.01, 0.0, 9.23], [-0.0, 2.65, 11.07], [-2.29, 3.97, 12.01], [2.29, 1.32, 12.95], [-2.29, 3.97, 14.82], [2.29, 1.32, 15.76], [0.0, 2.65, 16.69], [2.29, 1.32, 18.56], [0.0, 2.65, 19.53], [4.58, 0.0, 20.36], [-0.0, 2.63, 22.24], [2.29, 3.95, 23.28], [2.29, 1.32, 24.26], [0.01, 2.65, 35.6], [2.29, 1.33, 34.82], [0.0, 0.0, 34.08], [-0.0, 2.65, 33.2], [2.29, 1.33, 32.29], [-0.0, 0.0, 31.41], [-0.0, 2.65, 30.46], [2.29, 1.33, 29.54], [-0.0, 0.0, 28.68], [-0.0, 2.65, 27.74], [2.29, 1.32, 26.94], [-0.0, 0.01, 26.11], [0.0, 2.64, 25.26]], "relaxed_positions_A": [[2.3, 1.33, 7.6], [0.0, 2.65, 8.26], [0.01, 0.0, 9.23], [-0.0, 2.65, 11.07], [-2.29, 3.97, 12.01], [2.29, 1.32, 12.95], [-2.29, 3.97, 14.82], [2.29, 1.32, 15.76], [0.0, 2.65, 16.69], [2.29, 1.32, 18.56], [-0.0, 2.65, 19.5], [4.58, 0.0, 20.42], [-0.02, 2.66, 22.27], [2.26, 3.99, 23.27], [2.28, 1.33, 24.25], [0.05, 2.63, 35.58], [2.33, 1.31, 34.8], [0.04, -0.02, 34.06], [0.04, 2.63, 33.18], [2.33, 1.31, 32.27], [0.04, -0.02, 31.39], [0.03, 2.63, 30.44], [2.32, 1.31, 29.56], [0.03, -0.02, 28.71], [0.02, 2.64, 27.78], [2.3, 1.32, 26.95], [0.01, -0.0, 26.12], [-0.01, 2.65, 25.25]], "largest_force_eV_per_A": 0.032}, "notes_on_the_results": {"warnings": ["The Fermi level has reached r²SCAN's own conduction band, whose carriers hold it back, so the barriers are less sure. The edges are read just behind the relaxed atoms."]}, "run_times": ["structure search with the learned potential PET-MAD and D3 (28 atoms): 101 s on 16 vCPUs (AMD EPYC).", "r²SCAN+rVV10 potentials and edges of a bulk crystal in our DFT code (3 atoms): 5 s on 16 vCPUs (AMD EPYC).", "HSE06 band edges of a bulk crystal in our DFT code (3 atoms): 6 s on 16 vCPUs (Intel Xeon).", "r²SCAN+rVV10 relaxation of a slab in our DFT code, 3 runs (13 to 28 atoms): 10 to 81 s each on 16 vCPUs (AMD EPYC, Intel Xeon).", "r²SCAN+rVV10 single point of a slab in our DFT code, 3 runs (13 to 28 atoms): 14 to 64 s each on 16 vCPUs (AMD EPYC, Intel Xeon)."]}